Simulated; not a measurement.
{"material": "I4/mmm Hf₃Te₂(001) on I-42d CuGaS₂(101)", "family": "metals on semiconductors and insulators", "design": {"substrate": "CuGaS2", "film": "Hf3Te2", "fit": 1}, "method": "One abrupt interface between two stoichiometric slabs in vacuum, at 0 K, with the film strained to the substrate. Indices are on the axes of each space group's standard setting. Each crystal was relaxed beforehand in r²SCAN+rVV10 in VASP. The learned potential PET-MAD ranked its faces and endings, and with D3 chose the arrangement, and but for magnetic metals and some other magnets set the film's thinning and inner displacements and each slab's far face, which DFT holds as they are. r²SCAN+rVV10 in our DFT code (PAW, 480 eV, dipole correction) relaxed up to 6 Å on each side of the interface, and the same atoms of each slab alone, for up to three pairs of endings. The values are those of the pair with the highest work of separation less the cost of its two cuts, which is the potential's less what the bare slabs gain in DFT. Band edges are those of the unstrained bulk crystals in HSE06, plus any spin–orbit shift from r²SCAN in VASP, lined up by the atoms' potentials in each slab's middle, and followed to the interface along any field there.", "check_against_measurements": {"summary": "The barriers were compared with published measurements on 249 pairs, whatever face was measured and with a pair's two barriers related by its measured gap, and were 0.45 eV off for electrons and 0.53 for holes (root mean square), with the largest misses on wide gaps. Their differences between two substrates under one metal beat predicting none, though for electrons only narrowly without the gaps of over 5 eV, but those between two metals on one substrate didn't: they were 0.44 eV off against 0.38, though 70% of those measured at 0.2 eV or more had the right sign. The works were compared with those of 62 pairs, mostly from liquid drops on ceramics or glass and then raised by 28% (the median by which the solid metals' calculated surface energies exceed their liquids' measured surface tensions), and were 0.76 J/m² too high on average, most of all on nitrides, SiC and diamond, and their differences were worse than predicting none (1.04 against 0.54 J/m²). The dipole is unchecked. Where two metals' barriers were calculated to differ by 0.65 eV or more, the measured difference was typically a third of that, so a ranking of metals is the calculation's, and may not hold in real contacts. The 25 electron barriers that were calculated at 0.6 eV or less, with 1.5 eV or more for holes, were 0.5 eV too low on average. About a fifth of the library was added after this comparison: most of its magnets, ordered alloys and semimetals, every crystal of over 24 atoms, and those with Pr, Nd or a noble gas. Eleven electron barriers with those metals, seven of them Cr's, were then 0.77 eV off, or 0.43 without Cr on BN, which was 2.2 eV too low. Three more were stopped unfinished.", "properties": {"electron barrier": {"bar": "missed, with an error in a change of substrate of 0.63 eV, against a bar of 0.40 and 1.31 for predicting no change", "least_change_taken_as_resolved": "0.65 eV"}, "hole barrier": {"bar": "missed, with an error in a change of substrate of 0.80 eV, against a bar of 0.40 and 1.71 for predicting no change", "least_change_taken_as_resolved": "0.8 eV"}}, "failed": {"a barrier's change between two metals on one substrate": "an error of 0.44 eV, against a bar of 0.40 and 0.38 for predicting no change", "work of separation": "an error in a change of 1.04 J/m², against a bar of 0.45 and 0.54 for predicting no change"}}, "warnings": ["Nothing tests how far the two crystals would react in time, or whether this interface could be grown. Other faces, endings or oxygen contents can give very different values."], "caution": "Some of these results are doubtful; see the notes after them.", "substrate": {"formula": "CuGaS2", "space_group": "I-42d", "lattice_lengths_A": [5.306, 5.306, 10.462], "face": "(101)", "cells_in_the_ending": 1, "outer_planes_before_relaxing": "Cu, S at 0.6 Å, Cu at 1.2 Å, S at 1.8 Å", "on_the_relaxed_bare_face": "each element's outermost atom lies at a depth of 0.0 Å for S, 0.5 Å for Cu and 2.0 Å for Ga", "hse06_gap_eV": 2.18, "r2scan_rvv10_gap_without_spin_orbit_coupling_eV": 1.28, "spin_orbit_coupling_included": true, "bare_ionisation_energy_eV": 5.91, "bare_electron_affinity_eV": 3.73}, "film": {"formula": "Hf3Te2", "space_group": "I4/mmm", "lattice_lengths_A": [3.68, 3.68, 18.276], "face": "(001)", "cells_in_the_ending": 1, "outer_planes_before_relaxing": "Te, Hf at 1.3 Å", "on_the_relaxed_bare_face": "each element's outermost atom lies at a depth of 0.0 Å for Te and 1.3 Å for Hf", "note": "The lattice lengths are the unstrained crystal's, and the bare levels the strained film's.", "bare_work_function_eV": 4.08}, "fit": "7 cells of Hf₃Te₂(001) on 3 of CuGaS₂(101), with [1-10] along [010], in 93.4 Å² and 190 atoms; the film is strained by +1.9% and −3.4% in the plane and +0.9% along its normal", "values": {"electron_barrier_eV": 0.75, "hole_barrier_eV": 1.44, "work_of_separation_J_per_m2": 0.28, "shortest_distance_across_A": 2.72, "interface_dipole_eV": -0.4}, "standard_errors": {}, "definitions": {"electron_barrier_eV": "The substrate's conduction edge less the Fermi level.", "hole_barrier_eV": "The Fermi level less the substrate's valence edge.", "work_of_separation_J_per_m2": "The energy to part the interface into two relaxed slabs, with the film still strained.", "shortest_distance_across_A": "The shortest distance between an atom of the substrate and one of the film.", "interface_dipole_eV": "How far joining raises the film's levels against the substrate's, from where a common vacuum level puts them."}, "search": ["the learned potential PET-MAD, with D3's dispersion, relaxed 32 placings of 2 pairs of endings, and has a work of separation of 0.30 J/m² for this one", "CuGaS₂ ends, before relaxing and in one cell of its face, in Cu, S at 0.6 Å, Cu at 1.2 Å, S at 1.8 Å", "Hf₃Te₂ ends, before relaxing and in one cell of its face, in Te, Hf at 1.3 Å"], "other_endings": ["in the same DFT with CuGaS₂ ending in S, Ga at 0.6 Å, S at 1.2 Å, Ga at 1.8 Å, which ranks 0.05 J/m² behind: electron barrier 0.27 eV, hole barrier 1.91 eV, dipole −0.11 eV and work of separation 0.23 J/m², with a bare ionisation energy of 6.10 eV for CuGaS₂ and Te–S nearest across (its joined cell's furthest atom, of Ga, moved 0.67 Å; less sure, for charge in r²SCAN's own bands)"], "bonding": "shortest distance across 2.72 Å (Te–Cu, the film's atom first); contacts within 1.17 times their covalent radii and 0.7 Å of both atoms' shortest: Te–Cu 2.1 per nm² at 2.72–3.12 Å", "structure": {"cell_A": [[5.306, 0.0, 0.0], [-2.653, 17.596, 0.0], [0.0, 0.0, 53.76]], "symbols": "S Ga S Ga S Cu S Cu S Ga S Ga S Cu S Cu S Ga S Ga S Cu S Cu S Ga S Ga S Cu S Cu S Ga S Ga S Cu S Cu S Ga S Ga S Cu S Cu S Ga S Ga S Cu S Cu S Ga S Ga S Cu S Cu S Ga S Ga S Cu S Cu S Ga S Ga S Cu S Cu S Ga S Ga S Cu S Cu S Ga S Ga S Cu S Cu S Ga S Ga S Cu S Cu S Ga S Ga S Cu S Cu S Ga S Ga S Cu S Cu Te Hf Hf Hf Te Te Hf Hf Hf Te Te Hf Hf Hf Te Te Hf Hf Hf Te Te Hf Hf Hf Te Te Hf Hf Hf Te Te Hf Hf Hf Te Te Hf Hf Hf Te Te Hf Hf Hf Te Te Hf Hf Hf Te Te Hf Hf Hf Te Te Hf Hf Hf Te Te Hf Hf Hf Te Te Hf Hf Hf Te", "substrate_atoms": 120, "positions_from_the_learned_potential_A": [[-1.33, 16.76, 6.53], [2.27, 12.5, 7.65], [1.27, 14.47, 7.51], [2.64, 16.12, 8.21], [-1.25, 12.1, 8.93], [0.1, 13.91, 9.39], [-1.34, 15.6, 10.04], [-0.03, 17.38, 10.62], [1.33, 13.3, 11.23], [2.65, 15.06, 11.82], [1.32, 16.83, 12.41], [0.0, 12.73, 13.0], [-1.33, 14.5, 13.59], [-0.0, 16.26, 14.18], [1.33, 12.16, 14.78], [2.65, 13.93, 15.37], [1.33, 15.69, 15.96], [2.65, 17.46, 16.55], [-1.33, 13.36, 17.14], [-0.0, 15.13, 17.73], [-1.33, 16.9, 18.33], [2.65, 12.8, 18.92], [1.33, 14.56, 19.51], [2.65, 16.33, 20.1], [-1.33, 12.23, 20.69], [0.0, 14.0, 21.28], [-1.33, 15.76, 21.87], [0.0, 17.53, 22.46], [1.33, 13.43, 23.06], [2.65, 15.2, 23.65], [1.34, 16.96, 24.24], [0.01, 12.86, 24.85], [-1.31, 14.64, 25.4], [0.03, 16.37, 26.02], [1.39, 12.32, 26.59], [2.75, 14.07, 27.23], [1.4, 15.87, 27.81], [-0.25, 12.0, 28.01], [-1.47, 13.47, 29.07], [0.03, 15.01, 29.29], [3.98, 5.03, 6.53], [2.27, 0.77, 7.65], [1.27, 2.74, 7.51], [2.64, 4.39, 8.21], [4.05, 0.37, 8.93], [0.1, 2.17, 9.39], [3.97, 3.87, 10.04], [-0.03, 5.65, 10.62], [1.33, 1.57, 11.23], [2.65, 3.33, 11.82], [1.32, 5.1, 12.41], [-0.0, 1.0, 13.0], [3.98, 2.77, 13.59], [0.0, 4.53, 14.18], [1.33, 0.43, 14.78], [2.65, 2.2, 15.37], [1.33, 3.96, 15.96], [2.65, 5.73, 16.55], [3.98, 1.63, 17.14], [0.0, 3.4, 17.73], [3.98, 5.17, 18.33], [2.65, 1.07, 18.92], [1.33, 2.83, 19.51], [2.65, 4.6, 20.1], [3.98, 0.5, 20.69], [0.0, 2.27, 21.28], [3.98, 4.03, 21.87], [0.0, 5.8, 22.46], [1.33, 1.7, 23.06], [2.65, 3.47, 23.65], [1.33, 5.23, 24.24], [0.0, 1.12, 24.83], [3.99, 2.89, 25.4], [0.0, 4.65, 26.01], [1.38, 0.57, 26.57], [2.73, 2.31, 27.23], [1.42, 4.17, 27.77], [5.04, 0.31, 28.0], [3.68, 1.64, 29.14], [-0.05, 3.0, 28.79], [1.33, 10.9, 6.53], [-0.38, 6.64, 7.65], [3.92, 8.6, 7.51], [-0.01, 10.26, 8.21], [1.4, 6.24, 8.93], [2.75, 8.04, 9.39], [1.31, 9.74, 10.04], [2.62, 11.51, 10.62], [3.98, 7.43, 11.23], [-0.0, 9.2, 11.82], [-1.33, 10.96, 12.41], [2.65, 6.86, 13.0], [1.33, 8.63, 13.59], [2.65, 10.4, 14.18], [3.98, 6.3, 14.78], [-0.0, 8.06, 15.37], [-1.33, 9.83, 15.96], [-0.0, 11.6, 16.55], [1.32, 7.5, 17.14], [2.65, 9.26, 17.73], [1.33, 11.03, 18.33], [0.0, 6.93, 18.92], [3.98, 8.7, 19.51], [0.0, 10.46, 20.1], [1.33, 6.36, 20.69], [2.65, 8.13, 21.28], [1.32, 9.9, 21.87], [2.65, 11.66, 22.46], [3.98, 7.57, 23.06], [0.0, 9.33, 23.65], [-1.31, 11.1, 24.23], [2.64, 6.99, 24.82], [1.33, 8.77, 25.41], [2.66, 10.53, 26.0], [3.99, 6.44, 26.58], [0.04, 8.18, 27.22], [-1.27, 10.01, 27.78], [2.33, 6.27, 28.03], [0.94, 7.56, 29.16], [2.6, 8.87, 28.89], [2.83, 15.74, 47.23], [0.18, 15.74, 45.9], [2.83, 15.74, 44.21], [0.18, 15.74, 42.5], [2.83, 15.74, 41.17], [0.17, 15.74, 38.05], [2.83, 15.74, 36.72], [0.17, 15.74, 35.0], [2.82, 15.74, 33.3], [0.17, 15.74, 31.89], [0.18, 3.17, 47.23], [2.83, 3.17, 45.9], [0.18, 3.17, 44.21], [2.83, 3.17, 42.5], [0.18, 3.17, 41.17], [2.83, 3.17, 38.05], [0.18, 3.17, 36.72], [2.83, 3.17, 35.03], [0.17, 3.16, 33.33], [2.81, 3.19, 32.02], [2.83, 0.66, 47.23], [0.18, 0.66, 45.9], [2.83, 0.66, 44.21], [0.18, 0.66, 42.5], [2.83, 0.66, 41.17], [0.17, 0.66, 38.05], [2.83, 0.66, 36.72], [0.18, 0.65, 35.01], [2.83, 0.65, 33.3], [0.19, 0.66, 31.97], [0.18, 8.2, 47.23], [2.83, 8.2, 45.9], [0.18, 8.2, 44.21], [2.83, 8.2, 42.5], [0.18, 8.2, 41.17], [2.83, 8.2, 38.05], [0.18, 8.2, 36.72], [2.85, 8.2, 35.02], [0.2, 8.2, 33.31], [2.88, 8.2, 31.97], [2.83, 5.69, 47.23], [0.18, 5.69, 45.9], [2.83, 5.69, 44.21], [0.18, 5.69, 42.5], [2.83, 5.69, 41.17], [0.17, 5.69, 38.05], [2.83, 5.69, 36.72], [0.17, 5.69, 35.02], [2.83, 5.7, 33.33], [0.18, 5.67, 32.0], [0.18, 13.23, 47.23], [2.83, 13.23, 45.9], [0.18, 13.23, 44.21], [2.83, 13.23, 42.5], [0.18, 13.23, 41.17], [2.83, 13.23, 38.05], [0.18, 13.23, 36.72], [2.82, 13.23, 35.04], [0.15, 13.23, 33.32], [2.79, 13.22, 32.07], [2.83, 10.71, 47.23], [0.18, 10.71, 45.9], [2.83, 10.71, 44.21], [0.18, 10.71, 42.5], [2.83, 10.71, 41.17], [0.17, 10.71, 38.05], [2.83, 10.71, 36.72], [0.18, 10.71, 35.01], [2.83, 10.71, 33.32], [0.18, 10.72, 31.95]], "relaxed_positions_A": [[-1.33, 16.76, 6.53], [2.27, 12.5, 7.65], [1.27, 14.47, 7.51], [2.64, 16.12, 8.21], [-1.25, 12.1, 8.93], [0.1, 13.91, 9.39], [-1.34, 15.6, 10.04], [-0.03, 17.38, 10.62], [1.33, 13.3, 11.23], [2.65, 15.06, 11.82], [1.32, 16.83, 12.41], [0.0, 12.73, 13.0], [-1.33, 14.5, 13.59], [0.0, 16.26, 14.18], [1.33, 12.16, 14.78], [2.65, 13.93, 15.37], [1.33, 15.69, 15.96], [2.65, 17.46, 16.55], [-1.33, 13.36, 17.14], [0.0, 15.13, 17.73], [-1.33, 16.9, 18.33], [2.65, 12.8, 18.92], [1.33, 14.56, 19.51], [2.65, 16.33, 20.1], [-1.33, 12.23, 20.69], [0.0, 14.0, 21.28], [-1.33, 15.76, 21.87], [0.0, 17.53, 22.46], [1.33, 13.43, 23.06], [2.65, 15.2, 23.65], [1.33, 16.96, 24.24], [0.01, 12.86, 24.84], [-1.31, 14.64, 25.39], [0.02, 16.37, 26.02], [1.38, 12.33, 26.58], [2.76, 14.07, 27.24], [1.39, 15.86, 27.81], [-0.24, 11.98, 28.0], [-1.47, 13.44, 29.07], [0.03, 14.99, 29.29], [3.98, 5.03, 6.53], [2.27, 0.77, 7.65], [1.27, 2.74, 7.51], [2.64, 4.39, 8.21], [4.05, 0.37, 8.93], [0.1, 2.17, 9.39], [3.97, 3.87, 10.04], [-0.03, 5.65, 10.62], [1.33, 1.57, 11.23], [2.65, 3.33, 11.82], [1.32, 5.1, 12.41], [0.0, 1.0, 13.0], [3.98, 2.77, 13.59], [0.0, 4.53, 14.18], [1.33, 0.43, 14.78], [2.65, 2.2, 15.37], [1.33, 3.96, 15.96], [2.65, 5.73, 16.55], [3.98, 1.63, 17.14], [0.0, 3.4, 17.73], [3.98, 5.17, 18.33], [2.65, 1.07, 18.92], [1.33, 2.83, 19.51], [2.65, 4.6, 20.1], [3.98, 0.5, 20.69], [0.0, 2.27, 21.28], [3.98, 4.03, 21.87], [0.0, 5.8, 22.46], [1.33, 1.7, 23.06], [2.65, 3.47, 23.65], [1.33, 5.23, 24.24], [-0.0, 1.13, 24.82], [3.99, 2.9, 25.4], [-0.0, 4.66, 26.01], [1.37, 0.58, 26.55], [2.73, 2.31, 27.22], [1.41, 4.15, 27.78], [5.05, 0.3, 27.99], [3.67, 1.61, 29.12], [-0.04, 2.97, 28.8], [1.33, 10.9, 6.53], [-0.38, 6.64, 7.65], [3.92, 8.6, 7.51], [-0.01, 10.26, 8.21], [1.4, 6.24, 8.93], [2.75, 8.04, 9.39], [1.31, 9.74, 10.04], [2.62, 11.51, 10.62], [3.98, 7.43, 11.23], [0.0, 9.2, 11.82], [-1.33, 10.96, 12.41], [2.65, 6.86, 13.0], [1.33, 8.63, 13.59], [2.65, 10.4, 14.18], [3.98, 6.3, 14.78], [0.0, 8.06, 15.37], [-1.33, 9.83, 15.96], [0.0, 11.6, 16.55], [1.32, 7.5, 17.14], [2.65, 9.26, 17.73], [1.33, 11.03, 18.33], [0.0, 6.93, 18.92], [3.98, 8.7, 19.51], [0.0, 10.46, 20.1], [1.33, 6.36, 20.69], [2.65, 8.13, 21.28], [1.32, 9.9, 21.87], [2.65, 11.66, 22.46], [3.98, 7.57, 23.06], [0.0, 9.33, 23.65], [-1.32, 11.1, 24.24], [2.64, 7.0, 24.82], [1.33, 8.77, 25.4], [2.65, 10.53, 26.0], [3.98, 6.44, 26.57], [0.05, 8.19, 27.21], [-1.29, 9.99, 27.79], [2.36, 6.24, 28.05], [0.94, 7.54, 29.14], [2.61, 8.84, 28.95], [2.84, 15.74, 47.3], [0.18, 15.74, 45.96], [2.84, 15.74, 44.28], [0.18, 15.74, 42.57], [2.83, 15.74, 41.24], [0.18, 15.74, 38.12], [2.83, 15.74, 36.79], [0.18, 15.74, 35.05], [2.83, 15.74, 33.32], [0.18, 15.73, 31.9], [0.18, 3.17, 47.3], [2.84, 3.17, 45.96], [0.18, 3.17, 44.28], [2.84, 3.17, 42.57], [0.18, 3.17, 41.24], [2.83, 3.17, 38.12], [0.18, 3.17, 36.79], [2.82, 3.17, 35.07], [0.17, 3.16, 33.36], [2.82, 3.19, 32.04], [2.84, 0.66, 47.3], [0.18, 0.66, 45.96], [2.84, 0.66, 44.28], [0.18, 0.66, 42.57], [2.83, 0.66, 41.24], [0.18, 0.66, 38.12], [2.83, 0.66, 36.79], [0.19, 0.65, 35.05], [2.85, 0.65, 33.32], [0.2, 0.66, 31.99], [0.18, 8.2, 47.3], [2.84, 8.2, 45.96], [0.18, 8.2, 44.28], [2.84, 8.2, 42.57], [0.18, 8.2, 41.24], [2.83, 8.2, 38.12], [0.18, 8.2, 36.79], [2.87, 8.2, 35.06], [0.22, 8.2, 33.33], [2.88, 8.21, 31.98], [2.84, 5.68, 47.3], [0.18, 5.68, 45.96], [2.84, 5.68, 44.28], [0.18, 5.69, 42.57], [2.83, 5.68, 41.24], [0.18, 5.68, 38.12], [2.83, 5.69, 36.79], [0.17, 5.69, 35.06], [2.83, 5.7, 33.35], [0.18, 5.67, 32.01], [0.18, 13.22, 47.3], [2.84, 13.22, 45.96], [0.18, 13.22, 44.28], [2.84, 13.23, 42.57], [0.18, 13.23, 41.24], [2.83, 13.23, 38.12], [0.18, 13.23, 36.79], [2.81, 13.23, 35.07], [0.15, 13.23, 33.35], [2.8, 13.22, 32.07], [2.84, 10.71, 47.3], [0.18, 10.71, 45.96], [2.84, 10.71, 44.28], [0.18, 10.71, 42.57], [2.83, 10.71, 41.24], [0.18, 10.71, 38.12], [2.83, 10.71, 36.79], [0.19, 10.71, 35.05], [2.84, 10.71, 33.34], [0.19, 10.72, 31.96]], "largest_force_eV_per_A": 0.062}, "notes_on_the_results": {"known_limit": "Against measurements of liquid metals on crystals with a gap, this method's works of separation did worse than predicting no change. They are those of ideal, clean faces, and can be many times the measured ones, above all on diamond, SiC and nitrides. Our DFT code often warns that a k-mesh, which is shifted off Γ, lacks the crystal's symmetry. For 107 bulk crystals with that warning, the HSE06 gaps were within 0.1 eV of VASP's. Its effect on the slabs is untested. "}, "run_times": ["structure search with the learned potential PET-MAD and D3 (190 atoms): 229 s on 16 vCPUs (AMD EPYC).", "r²SCAN+rVV10 potentials and edges of a bulk crystal in our DFT code (8 atoms): 7 s on 16 vCPUs (AMD EPYC).", "HSE06 band edges of a bulk crystal in our DFT code (8 atoms): 11 s on 16 vCPUs (AMD EPYC).", "r²SCAN+rVV10 relaxation of a slab in our DFT code, 5 runs (70 to 190 atoms): 62 to 1,910 s each on 16 vCPUs (AMD EPYC, Intel Xeon).", "r²SCAN+rVV10 single point of a slab in our DFT code, 2 runs (190 atoms): 343 to 351 s each on 60 vCPUs (Intel Xeon).", "r²SCAN+rVV10 single point of a slab in our DFT code, 3 runs (70 to 120 atoms): 54 to 217 s each on 16 vCPUs (Intel Xeon)."]}